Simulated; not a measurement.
{"formula": "Na3Gd(PO4)2", "space_group": "P-1", "property": "Bader charges", "method": {"name": "r²SCAN, with Bader's analysis of the density", "program": "our DFT code", "known_error": "In our tests on over 100 crystals, our DFT code's and VASP's mean charges of an element differed by 0.01 e in the median, and by about 0.3 e at most, in perchlorates, where our DFT code's match a calculation with all the electrons."}, "notes": ["A Bader charge is not an oxidation state: in a salt it's usually smaller, and in an alloy it also counts how the atoms share the space.", "Our own script averages the atoms' charges, and gives any maximum of the density on a bond between two like atoms of a non-metal or metalloid to those atoms.", "The remaining notes are on the crystal's structure and ground state.", "The gap in r²SCAN is typically 20 to 30% too narrow, by our tests.", "r²SCAN can choose the wrong magnetic order, or give one to a crystal that really has none."], "caution": "The crystal's structure or ground state is in some doubt; see the notes after the results.", "structure": {"cell": {"a": 5.32, "b": 6.918, "c": 9.237, "alpha": 91.86, "beta": 94.63, "gamma": 91.11}, "sites": [["Na", "2i", 0.2239, 0.243, 0.4074], ["Na", "2i", 0.2408, 0.0059, 0.7199], ["Na", "2i", 0.2538, 0.8498, 0.1016], ["Gd", "2i", 0.2704, 0.5228, 0.7843], ["P", "2i", 0.2372, 0.2899, 0.064], ["P", "2i", 0.2718, 0.7276, 0.4163], ["O", "2i", 0.005, 0.2321, 0.143], ["O", "2i", 0.0976, 0.558, 0.3574], ["O", "2i", 0.1668, 0.9196, 0.3659], ["O", "2i", 0.1942, 0.2287, 0.9017], ["O", "2i", 0.288, 0.5105, 0.0719], ["O", "2i", 0.3039, 0.7248, 0.5848], ["O", "2i", 0.461, 0.2958, 0.6396], ["O", "2i", 0.4723, 0.191, 0.1332]], "relaxed_in": "r²SCAN", "starting_structure": "a guess, made by putting other elements into another crystal's structure, and relaxing or resizing it with learned potentials"}, "values": {"mean_charges_e": {"Na": 0.9, "Gd": 2.27, "P": 3.86, "O": -1.59}, "mean_basin_volumes_Å3": {"Na": 8.4, "Gd": 14.1, "P": 2.8, "O": 15.5}}, "ground_state": {"method": "r²SCAN", "program": "our DFT code", "energy_above_hull_meV_per_atom": 0, "magnetic_order": "ferromagnetic", "kind_of_order_is_decided_in_this_method": false}, "notes_on_the_results": {"notes": ["The remaining notes are on the crystal's structure and ground state.", "The crystal's relaxation began in space group P1 with 28 atoms in the primitive cell, and ended within 0.03 Å of the higher symmetry of space group P-1.", "The magnetic order is undecided, since the lowest states are too close to rank with confidence."]}, "run_times": {"this_property": ["Our DFT code, r²SCAN single point with Bader charges (28 atoms, 112 k-points, spin-polarised): 3.2 min on 16 vCPUs (Intel Xeon)."]}}